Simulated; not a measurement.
{"formula": "Ba2Ir4GaGe4", "space_group": "Cmcm", "property": "plasma frequency and Fermi velocity", "method": {"name": "r²SCAN", "program": "The DFT code and BoltzTraP2 26.3.1", "known_error": "In our tests on 28 metals, its plasma frequencies missed the measured ones by 13% in the median and were mostly too high, most of all in the magnets Fe and FeSn, at 1.7 and 2.6 times the measured."}, "notes": ["BoltzTraP2 interpolated the bands from 616 irreducible k-points. The sums over the Fermi surface are at 300 K, without spin–orbit coupling. The plasma frequency is Drude's, unscreened. All electrons are taken to have one mean free path λ, which isn't calculated. Correlations that make electrons heavier are left out."], "values": {"plasma_frequency_eV": 2.36, "rms_fermi_velocity_1e5_m_per_s": 3.73, "resistivity_times_mean_free_path_1e-16_ohm_m2": 34.7, "lowest_plasma_frequency_eV": 1.57, "highest_plasma_frequency_eV": 2.67, "resistivity_times_mean_free_path_along_best_axis_1e-16_ohm_m2": 27.6, "resistivity_times_mean_free_path_along_worst_axis_1e-16_ohm_m2": 68.7}, "structure": {"cell": {"a": 11.287, "b": 6.917, "c": 11.57}, "sites": [["Ba", "8e", 0.2005, 0, 0], ["Ir", "8f", 0, 0.3068, 0.1336], ["Ir", "8g", 0.1235, 0.6446, 0.25], ["Ga", "4c", 0, 0.9782, 0.25], ["Ge", "8f", 0, 0.3427, 0.5733], ["Ge", "8g", 0.1888, 0.2993, 0.25]], "relaxed_in": "r²SCAN", "starting_structure": "a guess, made by putting other elements into another crystal's structure, and relaxing or resizing it with learned potentials"}, "ground_state": {"method": "r²SCAN", "program": "dft", "energy_above_hull_meV_per_atom": 5, "magnetic_order": "none"}, "notes_on_the_results": {"notes": ["The plasma frequency is 2.67 eV along a, 2.66 along c and 1.57 along b, with a root mean square of 2.36. On their own k-mesh, these sums have 0.31 states per eV and atom at the Fermi level.", "The resistivity times λ is 27.6 × 10⁻¹⁶ Ω m² along a, 28.1 along c and 68.7 along b, with a harmonic mean of 34.7."]}, "run_times": {"this_property": ["r²SCAN single point with band energies, 7 runs (22 atoms, 108 k-points): from 23 s (bands at 40 k-points) to 2.8 min (bands at 320 k-points) on 16 vCPUs, summing to 8.6 min.", "BoltzTraP2, band interpolation and Boltzmann transport, 4 runs (22 atoms, 5 bands): from 3 s (40 irreducible k-points) to 5 s (616 irreducible k-points) on 4 vCPUs (AMD EPYC), summing to 14 s.", "Together these used 2.3 vCPU-hours."]}}